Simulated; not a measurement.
{"title": "Diffusion of Rh through NiSi₂, as an interstitial", "series": ["Guests in NiSi₂, between the sites", "Rh in silicides, between the sites"], "method": "Plane-wave PAW DFT in our DFT code, in a neutral periodic cell of the ideal crystal, of fixed size, at 0 K, with no zero-point energy or spin–orbit coupling. The learned potential PET-MAD-S 1.6 proposed starting structures, and gives none of the values. r²SCAN relaxed them with quicker settings: a 2×2×2 k-mesh, a smearing of 0.2 eV, coarser grids, larger cores for a host's late metals, and plane waves that fade out around 390 eV. r²SCAN's energies are single points at those structures, on a 5×5×5 mesh (interpolated from a coarser one) with that cutoff at 510 eV and a search for lower electronic and magnetic states, and are extrapolated from a smearing of 0.1 eV to none. PBEsol, RPBE and optB86b-vdW gave single points on the coarse mesh, with spin only where r²SCAN has moments and with those structures stretched to each one's own lattice, and take r²SCAN's correction for the mesh.", "search": "The potential found 17 forms and tried 84 paths between them. r²SCAN then made 22 relaxations, screened the saddles that could matter by single points, and made 3 climbing-image elastic bands, from bent starts. No saddle's vibrations were calculated. The search lets the guest push out a host atom that stays near, but adds no other defect to the ideal crystal. This is diffusion through the perfect lattice, while in a real film grain boundaries are often much faster.", "definitions": "The migration barrier is the highest saddle of the lowest path found on which the guest can travel without end, over the defect's lowest form. The highest saddle over the guest's own element is the solution energy plus the barrier. The guest comes from face-centred cubic Rh. A relaxation volume is by how much the defect would swell a free crystal, and directions are on the conventional cell's three axes.", "known_errors": "Interstitials' barriers in compounds haven't been checked against measurements. In tests, a final mesh 1.6 times as dense moved 9 barriers by 0.01 eV on average (0.4% of their size, and 0.03 eV at most), and 21 vacancies' formation energies by 0.03 eV on average (1.4% of their size, and 0.13 eV at most). Cells of twice the size moved 14 barriers by 0.09 eV on average (3.0% of their size, and 0.39 eV at most), and 12 vacancies' formation energies by 0.07 eV on average (2.3% of their size, and 0.29 eV at most). VASP in our DFT code's place moved 7 barriers by 0.01 eV on average (0.3% of their size, and 0.02 eV at most), and 4 vacancies' formation energies by 0.01 eV on average (0.3% of their size, and 0.02 eV at most). The search can miss a lower path or form. Of 53 routes that a test searched again, twice as hard and with other potentials, 4 ended with a saddle or a resting form over 0.1 eV lower, and 2 with one that much higher, by up to 23% of the barrier. ", "host": {"name": "NiSi₂", "structure": "fluorite", "space_group": "Fm-3m (225)", "r²SCAN lattice constants, Å": [5.386, 5.386, 5.386], "r²SCAN bulk modulus, GPa": 161, "supercell": "192 sites, at least 15.23 Å from their images", "formation energy, eV per atom": {"r²SCAN": -0.35, "PBEsol": -0.45, "RPBE": -0.31, "optB86b-vdW": -0.33}, "r²SCAN mean Bader charges, e": {"Ni": -0.97, "Si": 0.49}, "r²SCAN chemical potentials, in eV from the pure elements'": {"Ni-rich (where Si vacancies cost nothing)": {"Ni": -0.71, "Si": -0.17}, "Si-rich": {"Ni": -1.05, "Si": 0.0}}}, "values": {"migration barrier, eV": {"r²SCAN": 2.84, "PBEsol": 2.71, "RPBE": 2.5, "optB86b-vdW": 2.56}, "solution energy, eV": {"r²SCAN": 0.2, "PBEsol": 0.03, "RPBE": 0.11, "optB86b-vdW": 0.2}, "highest saddle over the guest's own element, eV": {"r²SCAN": 3.04, "PBEsol": 2.74, "RPBE": 2.61, "optB86b-vdW": 2.76}, "directions": "That barrier is for travel in all three dimensions.", "agreement": "r²SCAN, PBEsol, RPBE and optB86b-vdW put the migration barrier from 2.50 to 2.84 eV, a spread of 12% of r²SCAN's value."}, "rates": {"about": "Each is log₁₀ of a rate in s⁻¹, as ν exp(−E/kT) with that functional's energy. ν is 4.1 THz, the frequency in a sine-shaped well of the limiting hop's r²SCAN height, length and mass. That leaves out the entropy and the number of equivalent hops, which can add two or more decades, and an error of 0.1 eV is 0.75 decades at 400 °C.", "one interstitial's passages over the highest saddle": {"100 °C": {"r²SCAN": -25.8, "PBEsol": -24.0, "RPBE": -21.2, "optB86b-vdW": -22.0}, "400 °C": {"r²SCAN": -8.7, "PBEsol": -7.7, "RPBE": -6.1, "optB86b-vdW": -6.6}, "800 °C": {"r²SCAN": -0.7, "PBEsol": -0.1, "RPBE": 0.8, "optB86b-vdW": 0.6}}}, "the lowest form, in r²SCAN": {"form": "The guest is on a site of Ni, 0.0 Å from its centre. An atom of Ni (2.8 Å from the guest) lies off the sites, 2.37 Å from an atom of Si.", "guest's nearest atoms' distances, Å": {"Si": [2.41, 2.41, 2.41, 2.41, 2.44, 2.44, 2.44, 2.44], "Ni": [2.77]}, "guest's Bader charge, e": -1.51, "guest's Bader volume, Å³": 18.3, "guest's moment, μB": 0.0, "relaxation volume, Å³": 11.3, "atoms around the guest (x y z from it, Å)": "Si 1.39 1.38 1.39; Si 1.39 1.38 -1.39; Si -1.39 1.38 1.39; Si -1.40 1.38 -1.39; Si -1.43 -1.36 -1.43; Si 1.43 -1.36 -1.43; Si 1.43 -1.36 1.43; Si -1.43 -1.36 1.43; Ni -0.01 -2.77 0.00"}, "the highest saddle, in r²SCAN": {"on a hop in which": "the guest moves 2.26 Å and an atom of Si moves 1.91 Å", "guest's nearest atoms' distances, Å": {"Si": [2.23, 2.3, 2.3, 2.38], "Ni": [2.45, 2.51, 2.51]}, "guest's Bader charge, e": -1.21, "guest's Bader volume, Å³": 17.4, "guest's moment, μB": 0.0, "relaxation volume, Å³": 16.6, "atoms around the guest (x y z from it, Å)": "Si 0.29 1.56 1.56; Si -0.61 0.68 -2.11; Si -0.61 -2.11 0.68; Si 2.25 0.55 0.56; Ni -2.13 -0.86 -0.86; Ni 0.87 2.20 -0.82; Ni 0.88 -0.82 2.20; Si -0.59 -2.08 -2.07; Si 2.12 0.65 -2.06; Si 2.12 -2.07 0.66; Si -3.16 0.60 0.60; Ni -1.92 2.02 2.03"}, "path": {"about": "Energies here are r²SCAN's with the quicker settings, over form A, which is the lowest with the final ones. These hops can be repeated without end, and each round advances the guest by 2.69 Å along [0 0 1] on average.", "forms": {"A": {"energy, eV": 0.0, "form": "The guest is on a site of Ni, 0.0 Å from its centre. An atom of Ni (2.8 Å from the guest) lies off the sites, 2.37 Å from an atom of Si."}, "B": {"energy, eV": 0.7, "form": "The guest lies off the sites, 2.33 Å from the nearest."}, "C": {"energy, eV": 2.26, "form": "The guest is on a site of Si, 0.28 Å from its centre. An atom of Si lies off the sites, 2.24 Å from the guest."}}, "hops": [{"from": "B", "to": "C", "in which": "the guest moves 2.26 Å and an atom of Si moves 1.91 Å", "top, eV": 2.85}, {"from": "C", "to": "B", "in which": "the guest moves 2.26 Å and an atom of Si moves 1.91 Å", "top, eV": 2.85}]}, "run_times": ["r²SCAN relaxation of the perfect supercell, in our DFT code (192 atoms): 103 s on 16 vCPUs (AMD EPYC).", "r²SCAN single points at the full cutoff, on the fine mesh with a search for lower electronic states, and on the coarse mesh, in our DFT code, 3 runs (192 to 193 atoms): 68 to 81 s each on one H100.", "single points in PBEsol, RPBE, optB86b-vdW, in our DFT code, 2 runs (192 to 193 atoms): 13 to 22 s each on one H100.", "relaxations of a reference crystal or molecule in each functional, in our DFT code, 8 runs (1 to 8 atoms): 6 to 19 s each on 8 vCPUs (AMD EPYC).", "a search for forms and paths with the learned potential PET-MAD-S 1.6, which only proposes structures, 2 runs (193 atoms): 3,419 to 4,119 s each on 16 vCPUs (AMD EPYC, Intel Xeon).", "a stretch of the search for the lowest path, which is many r²SCAN relaxations and elastic bands, in our DFT code (193 atoms): 190 s on one H100."]}